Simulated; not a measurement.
{"property": "segregation of a dopant, solute or vacancy to a planar fault", "host": "GaN", "host_structure": "wurtzite", "fault": "prismatic stacking fault on (1 1 -2 0), with a shift of 1/2[1 -1 0 1]", "guest": "Bi on a site of N, neutral", "series": ["Guests on sites of N at the prismatic stacking fault on (1 1 -2 0), with a shift of 1/2[1 -1 0 1] in wurtzite GaN"], "definition": "A segregation energy is that of the cell with the guest at a site, less that with it at the reference, 12.0 Å from the fault's middle. A negative one means that the fault binds the guest. The record is for this charge alone, which needn't be the stable one.", "method": "r²SCAN, with plane waves and PAW, in a fixed periodic cell of 240 sites, in which the faults lie 24 Å apart and the guest 10.4 Å from its images. The learned potential PET-MAD, which knows no charge, relaxed 24 starts, with the guest or its neighbours pushed off each site. r²SCAN relaxed every atom, from each ideal site and from a form off it, shaken and without symmetry. The plane waves faded out smoothly about a cutoff of 510 eV, with Gaussian smearing of 0.01 eV, and energies are taken to zero width. The k-mesh was 2×2×1, shifted off Γ. The DFT code's search for lower electronic states ran on each final structure, and included magnetic ones. HSE06 and PBEsol repeated the main sites as single points on r²SCAN's structures, at 480 and 480 eV. The structures were scaled by 1.000 for PBEsol, which brings the pure host to that functional's own volume. There is no spin–orbit coupling, and no vibration or temperature. Neighbours are listed out to 2.37 Å, or to 1.22 times the nearest one's distance if that is more.", "known_errors": "No segregation energy has been checked against a measurement. Wider or longer cells moved ten guests' energies by 0.003 eV (3%) on average, and at most by 0.019. A search with about three times the starts, and harder shakes, changed one of 32 cases drawn at random by over 0.01 eV: an interstitial H, by 0.08. None of those guests had a lone pair.", "segregation_energy_on_the_site_nearest_the_fault's_middle_eV": {"r2SCAN": -1.33, "HSE06": -1.276, "PBEsol": -1.339}, "agreement": "The methods agree on the sign. They span 0.063, or 5% of their mean size.", "sites": [{"height_ang": -0.92, "segregation_energy_eV": {"r2SCAN": -1.33, "HSE06": -1.276, "PBEsol": -1.339}, "r2SCAN": {"without_the_guest": {"neighbours_ang": "1 Ga at 1.902, 1 Ga at 1.942, 1 Ga at 1.960, 1 Ga at 2.017", "bader_charge_e": -1.67}, "neighbours_ang": "1 Ga at 2.437, 1 Ga at 2.451, 1 Ga at 2.495, 1 Ga at 2.794, 1 Ga at 2.898, 1 N at 2.947", "move_off_the_site_ang": 0.9, "bader_charge_e": -0.66, "gap_on_a_mesh_that_misses_the_band_edges_eV": 2.16}}, {"height_ang": -2.49, "segregation_energy_eV": {"r2SCAN": 0.212, "HSE06": 0.241, "PBEsol": 0.225}, "r2SCAN": {"without_the_guest": {"neighbours_ang": "1 Ga at 1.914, 1 Ga at 1.936, 2 Ga at 1.947", "bader_charge_e": -1.66}, "neighbours_ang": "1 Ga at 2.379, 2 Ga at 2.411, 1 Ga at 2.430", "move_off_the_site_ang": 0.11, "bader_charge_e": -0.7, "gap_on_a_mesh_that_misses_the_band_edges_eV": 2.22}}, {"height_ang": -4.07, "segregation_energy_eV": {"r2SCAN": -0.017}, "r2SCAN": {"without_the_guest": {"neighbours_ang": "2 Ga at 1.944, 2 Ga at 1.953", "bader_charge_e": -1.67}, "neighbours_ang": "2 Ga at 2.417, 2 Ga at 2.426", "move_off_the_site_ang": 0.08, "bader_charge_e": -0.76, "gap_on_a_mesh_that_misses_the_band_edges_eV": 2.28}}, {"height_ang": -5.66, "segregation_energy_eV": {"r2SCAN": -0.029}, "r2SCAN": {"without_the_guest": {"neighbours_ang": "3 Ga at 1.946, 1 Ga at 1.954", "bader_charge_e": -1.67}, "neighbours_ang": "3 Ga at 2.418, 1 Ga at 2.425", "move_off_the_site_ang": 0.08, "bader_charge_e": -0.75, "gap_on_a_mesh_that_misses_the_band_edges_eV": 2.34}}, {"height_ang": -10.44, "segregation_energy_eV": {"r2SCAN": 0.002}, "r2SCAN": {"without_the_guest": {"neighbours_ang": "3 Ga at 1.946, 1 Ga at 1.953", "bader_charge_e": -1.67}, "neighbours_ang": "3 Ga at 2.417, 1 Ga at 2.425", "move_off_the_site_ang": 0.08, "bader_charge_e": -0.75, "gap_on_a_mesh_that_misses_the_band_edges_eV": 2.34}}, {"height_ang": 12.03, "role": "the reference", "stands_at_eV": 0.0, "r2SCAN": {"without_the_guest": {"neighbours_ang": "3 Ga at 1.946, 1 Ga at 1.953", "bader_charge_e": -1.67}, "neighbours_ang": "3 Ga at 2.417, 1 Ga at 2.425", "move_off_the_site_ang": 0.08, "bader_charge_e": -0.75, "gap_on_a_mesh_that_misses_the_band_edges_eV": 2.35}}], "relaxation_volume_at_the_reference_from_the_cell's_pressure_r2SCAN_ang3": 26.6, "clean_fault_r2SCAN": {"energy_mJ_per_m2": 1021, "expansion_along_the_normal_ang": 0.185, "volume_for_each_site_ang3": 11.47}, "perfect_crystal_r2SCAN": {"space_group": "P6_3mc (186)", "unstrained_cell_to_which_the_indices_refer": {"a_ang": 3.184, "b_ang": 3.184, "c_ang": 5.184, "alpha": 90.0, "beta": 90.0, "gamma": 120.0}, "bulk_modulus_at_fixed_shape_and_sites_GPa": 197, "unstrained_gap_eV": 2.37}, "structures_r2SCAN": {"about": "The atoms are those nearest the guest, in Å from it, with z along the fault's normal.", "cell_ang": [[10.369, 0.0, 0.0], [0.0, 11.029, 0.0], [-2.592, 0.0, 24.063]], "at_a_height_of_-0.92_ang": ["Bi 0.000 0.000 0.000", "Ga -0.876 -1.132 1.973", "Ga -0.833 0.239 -2.292", "Ga 2.313 -0.866 -0.353", "Ga -0.703 -2.685 -0.320", "Ga -0.680 2.787 -0.412", "N -0.046 2.044 -2.124", "N -0.052 2.780 1.518", "N 2.696 -0.925 1.597", "N -0.040 -2.880 1.551", "N -0.042 -0.010 3.273", "Ga 1.904 1.870 -1.964", "N 2.671 0.067 -2.007", "N -2.764 -0.952 1.622", "Ga -3.230 -0.872 -0.343", "N -2.741 0.062 -2.007"], "at_the_reference": ["Bi 0.000 0.000 0.000", "Ga -0.865 1.112 1.964", "Ga -0.865 1.112 -1.964", "Ga -0.861 -2.259 0.000", "Ga 2.425 -0.008 0.000", "Ga -3.231 -0.008 0.000", "N 2.671 0.953 1.675", "N 2.671 0.953 -1.675", "N 2.670 -1.937 0.000", "N -0.075 2.863 1.692", "N -0.075 2.863 -1.692", "N -0.074 -2.890 1.658", "N -0.074 -2.890 -1.658", "N -0.073 0.009 3.346", "N -0.073 0.009 -3.346", "N -2.781 0.953 1.678", "N -2.781 0.953 -1.679", "N -2.780 -1.940 0.000"]}, "run_times": ["r²SCAN relaxation of the perfect crystal, in the DFT code (4 atoms): 12 s on 8 vCPUs (AMD EPYC).", "a search of a boundary's structures on the learned potential PET-MAD (60 atoms): 46 s on 16 vCPUs (AMD EPYC).", "r²SCAN relaxation of a fault, with single points of it and of the perfect crystal, in the DFT code (60 atoms): 368 s on 16 vCPUs (AMD EPYC).", "a search of a guest's sites and forms on the learned potential PET-MAD (240 atoms): 278 s on 16 vCPUs (AMD EPYC).", "r²SCAN runs of the wide cell without a guest, in the DFT code, 2 runs (240 atoms): 41 to 142 s each on 16 vCPUs (AMD EPYC, Intel Xeon).", "r²SCAN relaxation and single point of a guest at one site, in the DFT code, 12 runs (240 atoms): 415 to 1,259 s each on 16 vCPUs (AMD EPYC, Intel Xeon).", "HSE06 single points on r²SCAN's structures, in the DFT code (240 atoms): 5,124 s on 32 vCPUs (AMD EPYC 9755).", "PBEsol search for the perfect crystal's volume, in the DFT code (4 atoms): 4 s on 8 vCPUs (AMD EPYC).", "PBEsol single points on r²SCAN's structures, in the DFT code, 3 runs (240 atoms): 259 to 535 s each on 16 vCPUs (AMD EPYC, Intel Xeon)."]}